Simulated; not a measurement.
{"material": "C2/m HgCdO₂(11-1) on Pm-3m ScF₃(110)", "family": "junctions of semiconductors and insulators", "design": {"substrate": "ScF3", "film": "HgCdO2", "fit": 1}, "method": "One abrupt interface between two stoichiometric slabs in vacuum, at 0 K, with the film strained to the substrate. Indices are on the axes of each space group's standard setting. Each crystal was relaxed beforehand in r²SCAN+rVV10 in VASP. The learned potential PET-MAD ranked its faces and endings, and with D3 chose the arrangement, and but for magnetic metals and some other magnets set the film's thinning and inner displacements and each slab's far face, which DFT holds as they are. r²SCAN+rVV10 in our DFT code (PAW, 480 eV, dipole correction) relaxed up to 6 Å on each side of the interface, and the same atoms of each slab alone, for up to three pairs of endings. The values are those of the pair with the highest work of separation less the cost of its two cuts, which is the potential's less what the bare slabs gain in DFT. Band edges are those of the unstrained bulk crystals in HSE06, plus any spin–orbit shift from r²SCAN in VASP, lined up by the atoms' potentials in each slab's middle, and followed to the interface along any field there.", "check_against_measurements": {"summary": "The valence offsets were compared with published measurements on 103 pairs, whatever face was measured, and the conduction offsets on 40, many of them derived from measured gaps. They were 0.91 and 0.93 eV off (root mean square). Half of the valence offsets were within 0.38 eV, but 19 missed by over 1 eV, and the worst by 3.9 eV. Sorted afterwards, those with a face that is said to be made neutral by a partly filled plane, or with a warning of a field, did no better than predicting no change, and those with a gap of over 6 eV were about 1.2 eV off. The work and the dipole are unchecked. About a fifth of the library was added after this comparison: most of its magnets, ordered alloys and semimetals, every crystal of over 24 atoms, and those with Pr, Nd or a noble gas.", "properties": {"valence offset": {"bar": "missed, with a mean error in a change of 0.92 eV, against a bar of 0.35 and 1.76 for predicting no change", "least_change_taken_as_resolved": "0.95 eV"}, "conduction offset": {"bar": "missed, with a mean error in a change of 0.70 eV, against a bar of 0.35 and 1.42 for predicting no change", "least_change_taken_as_resolved": "0.95 eV"}}}, "known_limit": "Our DFT code often warns that a k-mesh, which is shifted off Γ, lacks the crystal's symmetry. For 107 bulk crystals with that warning, the HSE06 gaps were within 0.1 eV of VASP's. Its effect on the slabs is untested.", "warnings": ["Nothing tests how far the two crystals would react in time, or whether this interface could be grown. Other faces, endings or oxygen contents can give very different values."], "caution": "Some of these results are doubtful; see the notes after them.", "substrate": {"formula": "ScF3", "space_group": "Pm-3m", "lattice_lengths_A": [4.032, 4.032, 4.032], "face": "(110)", "cells_in_the_ending": 1, "outer_planes_before_relaxing": "F, ScF at 1.4 Å, F₂ at 2.9 Å (the cut goes through a plane of F₂, and leaves it partly filled, with F)", "on_the_relaxed_bare_face": "each element's outermost atom lies at a depth of 0.0 Å for F and 1.8 Å for Sc", "hse06_gap_eV": 8.79, "r2scan_rvv10_gap_without_spin_orbit_coupling_eV": 6.98, "spin_orbit_coupling_included": false, "bare_ionisation_energy_eV": 12.95, "bare_electron_affinity_eV": 4.16}, "film": {"formula": "HgCdO2", "space_group": "C2/m", "lattice_lengths_A": [6.019, 3.463, 6.466], "face": "(11-1)", "cells_in_the_ending": 1, "outer_planes_before_relaxing": "O, HgCd at 0.6 Å, O at 1.1 Å, O at 2.8 Å", "on_the_relaxed_bare_face": "each element's outermost atom lies at a depth of 0.0 Å for O, 0.4 Å for Hg and 0.5 Å for Cd", "note": "The lattice lengths are the unstrained crystal's, and the bare levels the strained film's.", "hse06_gap_eV": 1.85, "r2scan_rvv10_gap_without_spin_orbit_coupling_eV": 0.79, "spin_orbit_coupling_included": true, "bare_ionisation_energy_eV": 6.24, "bare_electron_affinity_eV": 4.39}, "fit": "4 cells of HgCdO₂(11-1) on 4 of ScF₃(110), with [1-10] along [1-11], in 91.9 Å² and 240 atoms; the film is strained by +1.8% and −2.0% in the plane and +0.0% along its normal", "values": {"valence_offset_eV": 4.31, "conduction_offset_eV": -2.63, "work_of_separation_J_per_m2": 0.77, "shortest_distance_across_A": 2.04, "interface_dipole_eV": -2.4, "alignment": "straddling (type I), with the lower conduction edge in HgCdO₂ and the higher valence edge in HgCdO₂"}, "standard_errors": {}, "definitions": {"valence_offset_eV": "The film's valence edge less the substrate's.", "conduction_offset_eV": "The film's conduction edge less the substrate's.", "work_of_separation_J_per_m2": "The energy to part the interface into two relaxed slabs, with the film still strained.", "shortest_distance_across_A": "The shortest distance between an atom of the substrate and one of the film.", "interface_dipole_eV": "How far joining raises the film's levels against the substrate's, from where a common vacuum level puts them."}, "search": ["the learned potential PET-MAD, with D3's dispersion, relaxed 32 placings, and has a work of separation of 0.72 J/m² for this one", "ScF₃ ends, before relaxing and in one cell of its face, in F, ScF at 1.4 Å, F₂ at 2.9 Å (the cut goes through a plane of F₂, and leaves it partly filled, with F)", "HgCdO₂ ends, before relaxing and in one cell of its face, in O, HgCd at 0.6 Å, O at 1.1 Å, O at 2.8 Å"], "other_endings": [], "bonding": "shortest distance across 2.04 Å (O–Sc, the film's atom first); contacts within 1.17 times their covalent radii and 0.7 Å of both atoms' shortest: O–Sc 2.2 per nm² at 2.04–2.05 Å, Cd–F 2.2 per nm² at 2.28–2.30 Å", "structure": {"cell_A": [[4.032, 5.701, 0.0], [-12.095, 5.701, 0.0], [0.0, 0.0, 56.0]], "symbols": "F Sc F F F Sc F F F Sc F F F Sc F F F Sc F F F Sc F F F Sc F F F Sc F F F Sc F F F Sc F F F Sc F F F Sc F F F Sc F F F Sc F F F Sc F F F Sc F F F Sc F F F Sc F F F Sc F F F Sc F F F Sc F F F Sc F F F Sc F F F Sc F F F Sc F F F Sc F F F Sc F F F Sc F F O Hg Cd O O Hg Cd O O Hg Cd O O Hg Cd O O Hg Cd O O Hg Cd O O Hg Cd O O Hg Cd O O Hg Cd O O Hg Cd O O Hg Cd O O Hg Cd O O Hg Cd O O Hg Cd O O Hg Cd O O Hg Cd O O Hg Cd O O Hg Cd O O Hg Cd O O Hg Cd O O Hg Cd O O Hg Cd O O Hg Cd O O Hg Cd O O Hg Cd O O Hg Cd O O Hg Cd O O Hg Cd O O Hg Cd O O Hg Cd O O Hg Cd O O Hg Cd O", "substrate_atoms": 112, "positions_from_the_learned_potential_A": [[-8.06, 6.42, 7.05], [-8.06, 5.71, 8.74], [-6.04, 5.47, 8.77], [-8.06, 9.79, 9.97], [-8.06, 7.08, 10.15], [-8.06, 8.56, 11.53], [-6.04, 8.55, 11.56], [-8.06, 7.13, 12.95], [-8.06, 9.98, 12.95], [-8.06, 5.7, 14.37], [-6.05, 5.7, 14.37], [-8.06, 9.98, 15.8], [-8.06, 7.13, 15.8], [-8.06, 8.55, 17.22], [-6.05, 8.55, 17.22], [-8.06, 7.13, 18.65], [-8.06, 9.98, 18.65], [-8.06, 5.7, 20.07], [-6.05, 5.7, 20.07], [-8.06, 9.98, 21.5], [-8.06, 7.13, 21.5], [-8.05, 8.64, 22.96], [-6.05, 8.48, 22.85], [-7.95, 7.27, 24.45], [-8.01, 9.99, 24.5], [-8.09, 5.62, 25.46], [-6.11, 5.34, 25.39], [-8.04, 5.17, 27.3], [-4.03, 6.42, 7.05], [-4.03, 5.71, 8.74], [-2.01, 5.47, 8.77], [-8.06, 4.08, 9.97], [-4.03, 7.08, 10.15], [-4.03, 8.56, 11.53], [-6.04, 2.85, 11.56], [-4.03, 7.13, 12.95], [-8.06, 4.28, 12.95], [-4.03, 5.7, 14.37], [-2.02, 5.7, 14.37], [-8.06, 4.28, 15.8], [-4.03, 7.13, 15.8], [-4.03, 8.55, 17.22], [-2.02, 8.55, 17.22], [-4.03, 7.13, 18.65], [-8.06, 4.28, 18.65], [-4.03, 5.7, 20.07], [-2.02, 5.7, 20.07], [-8.06, 4.28, 21.5], [-4.03, 7.13, 21.5], [-4.02, 8.44, 22.92], [-6.05, 2.96, 22.99], [-3.86, 6.92, 24.23], [-8.38, 4.03, 24.43], [-4.13, 5.62, 25.89], [-1.99, 5.52, 26.04], [-4.76, 7.29, 26.7], [-0.0, 0.72, 7.05], [0.01, 0.01, 8.74], [-10.07, 5.47, 8.77], [-0.0, 4.08, 9.97], [0.0, 1.38, 10.15], [0.0, 2.85, 11.53], [-10.08, 8.55, 11.56], [-0.0, 1.43, 12.95], [-0.0, 4.28, 12.95], [0.0, 0.0, 14.37], [-10.08, 5.7, 14.37], [-0.0, 4.28, 15.8], [0.0, 1.43, 15.8], [0.0, 2.85, 17.22], [2.02, 2.85, 17.22], [0.0, 1.43, 18.65], [-0.0, 4.28, 18.65], [0.0, 0.0, 20.07], [-10.08, 5.7, 20.07], [0.0, 4.28, 21.5], [0.0, 1.43, 21.5], [0.0, 2.83, 22.9], [-10.06, 8.54, 22.99], [-0.16, 1.26, 24.12], [-0.01, 4.13, 24.44], [-0.03, 0.24, 25.86], [-10.07, 5.96, 25.68], [-0.35, 2.06, 26.58], [-0.0, 6.42, 7.05], [0.01, 5.71, 8.74], [2.02, 5.47, 8.77], [-4.03, 4.08, 9.97], [0.0, 7.08, 10.15], [-4.03, 2.85, 11.53], [-2.01, 2.85, 11.56], [0.0, 7.13, 12.95], [-4.03, 4.28, 12.95], [0.0, 5.7, 14.37], [2.02, 5.7, 14.37], [-4.03, 4.28, 15.8], [-0.0, 7.13, 15.8], [-4.03, 2.85, 17.22], [-2.02, 2.85, 17.22], [-0.0, 7.13, 18.65], [-4.03, 4.28, 18.65], [0.0, 5.7, 20.07], [2.02, 5.7, 20.07], [-4.03, 4.28, 21.5], [-0.0, 7.13, 21.5], [-4.02, 2.89, 22.91], [-2.02, 2.89, 22.87], [-0.01, 6.96, 24.15], [-3.91, 4.06, 24.55], [-0.02, 5.74, 25.63], [1.96, 5.41, 26.04], [0.13, 7.12, 26.93], [0.49, 6.2, 48.95], [-7.98, 8.94, 48.56], [-1.5, 1.16, 48.44], [2.7, 4.55, 48.12], [-1.68, 1.27, 46.17], [-3.05, 2.6, 45.69], [2.5, 4.73, 45.76], [-7.44, 11.05, 45.21], [2.15, 4.91, 43.5], [0.83, 6.28, 42.92], [-11.76, 5.57, 42.92], [-7.54, 9.08, 42.34], [3.94, 5.73, 40.67], [-1.41, 1.4, 40.09], [-7.96, 9.24, 40.09], [-2.72, 2.78, 39.51], [-8.38, 9.41, 37.84], [2.39, 5.07, 37.26], [-3.15, 2.94, 37.26], [1.08, 6.45, 36.68], [-6.6, 10.23, 35.01], [-11.95, 5.89, 34.43], [0.66, 6.61, 34.43], [-1.16, 1.57, 33.84], [0.3, 6.78, 32.14], [-8.07, 9.6, 31.62], [-1.6, 1.71, 31.56], [2.62, 5.17, 31.06], [-1.89, 1.9, 29.25], [-6.31, 10.19, 28.65], [2.26, 5.23, 28.81], [-9.72, 8.66, 28.45], [-8.58, 4.77, 48.95], [-0.93, 7.51, 48.56], [-6.54, 5.44, 48.44], [-6.37, 3.13, 48.12], [-6.72, 5.55, 46.17], [-8.09, 6.88, 45.69], [-6.57, 3.3, 45.76], [-4.42, 3.92, 45.21], [-6.92, 3.49, 43.5], [-8.24, 4.86, 42.92], [-4.71, 4.15, 42.92], [-0.48, 7.66, 42.34], [-5.13, 4.31, 40.67], [-6.45, 5.68, 40.09], [-0.9, 7.82, 40.09], [-7.76, 7.05, 39.51], [-1.33, 7.98, 37.84], [-6.68, 3.65, 37.26], [-8.19, 7.21, 37.26], [-7.99, 5.02, 36.68], [-3.57, 3.1, 35.01], [-4.89, 4.47, 34.43], [-8.41, 5.18, 34.43], [-6.2, 5.84, 33.84], [-8.69, 5.49, 32.17], [-5.03, 2.48, 31.62], [-6.51, 6.1, 31.63], [-6.32, 3.89, 31.13], [-6.66, 6.32, 29.37], [-3.1, 3.31, 28.48], [-6.57, 4.12, 28.85], [-2.46, 7.64, 28.7], [-1.53, 3.35, 48.95], [-10.0, 6.08, 48.56], [0.51, 4.01, 48.44], [0.68, 1.7, 48.12], [0.33, 4.12, 46.17], [-1.03, 5.45, 45.69], [0.49, 1.88, 45.76], [-9.46, 8.2, 45.21], [0.14, 2.06, 43.5], [-1.18, 3.43, 42.92], [-9.75, 8.42, 42.92], [-9.55, 6.23, 42.34], [1.92, 2.88, 40.67], [0.61, 4.25, 40.09], [-9.97, 6.39, 40.09], [-0.71, 5.63, 39.51], [-10.4, 6.55, 37.84], [0.38, 2.22, 37.26], [-1.13, 5.79, 37.26], [-0.94, 3.6, 36.68], [-8.61, 7.37, 35.01], [-9.93, 8.74, 34.43], [-1.36, 3.76, 34.43], [0.85, 4.42, 33.84], [-1.67, 3.94, 32.15], [-10.11, 6.72, 31.61], [0.47, 4.51, 31.56], [0.56, 2.25, 31.05], [0.15, 4.69, 29.21], [-8.21, 7.49, 28.9], [0.26, 2.4, 28.76], [-7.83, 11.23, 27.85], [-6.57, 7.62, 48.95], [-2.94, 4.66, 48.56], [-4.53, 8.29, 48.44], [-4.36, 5.98, 48.12], [-4.71, 8.4, 46.17], [-6.07, 9.73, 45.69], [-4.55, 6.16, 45.76], [-2.4, 6.78, 45.21], [-4.9, 6.34, 43.5], [-6.22, 7.71, 42.92], [-2.69, 7.0, 42.92], [-2.5, 4.81, 42.34], [-3.12, 7.16, 40.67], [-4.43, 8.53, 40.09], [-2.92, 4.97, 40.09], [-5.75, 9.9, 39.51], [-3.34, 5.13, 37.84], [-4.66, 6.5, 37.26], [-6.17, 10.07, 37.26], [-5.98, 7.87, 36.68], [-1.56, 5.95, 35.01], [-2.87, 7.32, 34.43], [-6.4, 8.03, 34.43], [-4.19, 8.69, 33.84], [-6.68, 8.33, 32.17], [-3.0, 5.31, 31.66], [-4.48, 8.95, 31.62], [-4.33, 6.68, 31.2], [-4.79, 9.22, 29.41], [-1.16, 6.18, 28.99], [-4.55, 6.98, 28.93], [-4.34, 4.75, 27.76]], "relaxed_positions_A": [[-8.06, 6.42, 7.05], [-8.06, 5.71, 8.74], [-6.04, 5.47, 8.77], [-8.06, 9.79, 9.97], [-8.06, 7.08, 10.15], [-8.06, 8.56, 11.53], [-6.04, 8.55, 11.56], [-8.06, 7.13, 12.95], [-8.06, 9.98, 12.95], [-8.06, 5.7, 14.37], [-6.05, 5.7, 14.37], [-8.06, 9.98, 15.8], [-8.06, 7.13, 15.8], [-8.06, 8.55, 17.22], [-6.05, 8.55, 17.22], [-8.06, 7.13, 18.65], [-8.06, 9.98, 18.65], [-8.06, 5.7, 20.07], [-6.05, 5.7, 20.07], [-8.06, 9.98, 21.5], [-8.06, 7.13, 21.5], [-8.05, 8.64, 22.96], [-6.05, 8.48, 22.85], [-7.95, 7.28, 24.45], [-8.02, 9.99, 24.49], [-8.09, 5.62, 25.46], [-6.12, 5.33, 25.36], [-8.06, 5.14, 27.29], [-4.03, 6.42, 7.05], [-4.03, 5.71, 8.74], [-2.01, 5.47, 8.77], [-8.06, 4.08, 9.97], [-4.03, 7.08, 10.15], [-4.03, 8.56, 11.53], [-6.04, 2.85, 11.56], [-4.03, 7.13, 12.95], [-8.06, 4.28, 12.95], [-4.03, 5.7, 14.37], [-2.02, 5.7, 14.37], [-8.06, 4.28, 15.8], [-4.03, 7.13, 15.8], [-4.03, 8.55, 17.22], [-2.02, 8.55, 17.22], [-4.03, 7.13, 18.65], [-8.06, 4.28, 18.65], [-4.03, 5.7, 20.07], [-2.02, 5.7, 20.07], [-8.06, 4.28, 21.5], [-4.03, 7.13, 21.5], [-4.02, 8.45, 22.92], [-6.05, 2.96, 22.98], [-3.86, 6.92, 24.22], [-8.4, 4.03, 24.42], [-4.14, 5.62, 25.89], [-2.0, 5.51, 26.03], [-4.83, 7.28, 26.67], [-0.0, 0.72, 7.05], [0.01, 0.01, 8.74], [-10.07, 5.47, 8.77], [-0.0, 4.08, 9.97], [0.0, 1.38, 10.15], [0.0, 2.85, 11.53], [-10.08, 8.55, 11.56], [0.0, 1.43, 12.95], [0.0, 4.28, 12.95], [0.0, 0.0, 14.37], [-10.08, 5.7, 14.37], [0.0, 4.28, 15.8], [0.0, 1.43, 15.8], [0.0, 2.85, 17.22], [2.02, 2.85, 17.22], [0.0, 1.43, 18.65], [0.0, 4.28, 18.65], [0.0, 0.0, 20.07], [-10.08, 5.7, 20.07], [0.0, 4.28, 21.5], [0.0, 1.43, 21.5], [-0.0, 2.83, 22.91], [-10.06, 8.54, 22.98], [-0.16, 1.25, 24.1], [0.0, 4.14, 24.43], [-0.04, 0.24, 25.85], [-10.08, 5.94, 25.66], [-0.34, 2.08, 26.54], [-0.0, 6.42, 7.05], [0.01, 5.71, 8.74], [2.02, 5.47, 8.77], [-4.03, 4.08, 9.97], [0.0, 7.08, 10.15], [-4.03, 2.85, 11.53], [-2.01, 2.85, 11.56], [0.0, 7.13, 12.95], [-4.03, 4.28, 12.95], [0.0, 5.7, 14.37], [2.02, 5.7, 14.37], [-4.03, 4.28, 15.8], [0.0, 7.13, 15.8], [-4.03, 2.85, 17.22], [-2.02, 2.85, 17.22], [0.0, 7.13, 18.65], [-4.03, 4.28, 18.65], [0.0, 5.7, 20.07], [2.02, 5.7, 20.07], [-4.03, 4.28, 21.5], [0.0, 7.13, 21.5], [-4.02, 2.88, 22.92], [-2.02, 2.9, 22.87], [-0.02, 6.94, 24.13], [-3.92, 4.06, 24.54], [-0.03, 5.73, 25.64], [1.95, 5.42, 26.03], [0.12, 7.17, 26.88], [0.52, 6.18, 48.92], [-7.95, 8.92, 48.53], [-1.47, 1.14, 48.41], [2.73, 4.54, 48.09], [-1.65, 1.26, 46.14], [-3.02, 2.58, 45.66], [2.53, 4.72, 45.73], [-7.41, 11.04, 45.18], [2.18, 4.9, 43.47], [0.86, 6.27, 42.89], [-11.73, 5.56, 42.89], [-7.51, 9.07, 42.31], [3.97, 5.72, 40.64], [-1.38, 1.39, 40.06], [-7.93, 9.23, 40.06], [-2.7, 2.76, 39.48], [-8.36, 9.39, 37.81], [2.42, 5.06, 37.23], [-3.12, 2.92, 37.23], [1.11, 6.43, 36.65], [-6.57, 10.21, 34.98], [-11.92, 5.88, 34.4], [0.68, 6.59, 34.4], [-1.14, 1.55, 33.82], [0.31, 6.76, 32.11], [-8.07, 9.59, 31.59], [-1.59, 1.7, 31.54], [2.62, 5.16, 31.02], [-1.89, 1.89, 29.21], [-6.32, 10.21, 28.64], [2.26, 5.23, 28.79], [-9.73, 8.66, 28.4], [-8.56, 4.76, 48.92], [-0.9, 7.5, 48.53], [-6.51, 5.42, 48.41], [-6.34, 3.11, 48.09], [-6.69, 5.53, 46.14], [-8.06, 6.86, 45.66], [-6.54, 3.29, 45.73], [-4.39, 3.91, 45.18], [-6.89, 3.47, 43.47], [-8.21, 4.84, 42.89], [-4.68, 4.13, 42.89], [-0.45, 7.64, 42.31], [-5.1, 4.29, 40.64], [-6.42, 5.66, 40.06], [-0.87, 7.8, 40.06], [-7.74, 7.04, 39.48], [-1.3, 7.97, 37.81], [-6.65, 3.63, 37.23], [-8.16, 7.2, 37.23], [-7.96, 5.01, 36.65], [-3.54, 3.08, 34.98], [-4.86, 4.45, 34.4], [-8.39, 5.17, 34.4], [-6.18, 5.83, 33.82], [-8.68, 5.49, 32.15], [-5.02, 2.47, 31.59], [-6.5, 6.1, 31.61], [-6.31, 3.88, 31.11], [-6.66, 6.32, 29.35], [-3.08, 3.32, 28.45], [-6.6, 4.11, 28.85], [-2.48, 7.65, 28.6], [-1.5, 3.33, 48.92], [-9.97, 6.07, 48.53], [0.54, 4.0, 48.41], [0.71, 1.69, 48.09], [0.36, 4.11, 46.14], [-1.0, 5.44, 45.66], [0.51, 1.86, 45.73], [-9.43, 8.19, 45.18], [0.16, 2.05, 43.47], [-1.15, 3.42, 42.89], [-9.72, 8.41, 42.89], [-9.52, 6.22, 42.31], [1.95, 2.87, 40.64], [0.63, 4.24, 40.06], [-9.95, 6.38, 40.06], [-0.68, 5.61, 39.48], [-10.37, 6.54, 37.81], [0.41, 2.21, 37.23], [-1.1, 5.77, 37.23], [-0.91, 3.58, 36.65], [-8.58, 7.36, 34.98], [-9.9, 8.73, 34.4], [-1.33, 3.74, 34.4], [0.88, 4.4, 33.82], [-1.66, 3.92, 32.12], [-10.11, 6.72, 31.58], [0.47, 4.51, 31.54], [0.56, 2.26, 31.0], [0.12, 4.71, 29.15], [-8.21, 7.49, 28.87], [0.26, 2.42, 28.73], [-7.83, 11.24, 27.83], [-6.54, 7.61, 48.92], [-2.91, 4.64, 48.53], [-4.5, 8.27, 48.41], [-4.33, 5.96, 48.09], [-4.68, 8.38, 46.14], [-6.04, 9.71, 45.66], [-4.53, 6.14, 45.73], [-2.37, 6.76, 45.18], [-4.87, 6.32, 43.47], [-6.19, 7.69, 42.89], [-2.66, 6.98, 42.89], [-2.47, 4.79, 42.31], [-3.09, 7.15, 40.64], [-4.4, 8.52, 40.06], [-2.89, 4.95, 40.06], [-5.72, 9.89, 39.48], [-3.32, 5.11, 37.81], [-4.63, 6.48, 37.23], [-6.14, 10.05, 37.23], [-5.95, 7.86, 36.65], [-1.53, 5.93, 34.98], [-2.85, 7.3, 34.4], [-6.37, 8.02, 34.4], [-4.16, 8.68, 33.82], [-6.67, 8.33, 32.15], [-2.99, 5.3, 31.64], [-4.48, 8.95, 31.61], [-4.31, 6.68, 31.16], [-4.81, 9.22, 29.41], [-1.18, 6.21, 28.94], [-4.56, 6.99, 28.92], [-4.32, 4.76, 27.75]], "largest_force_eV_per_A": 0.059}, "notes_on_the_results": {"warnings": ["ScF₃'s bare levels, and so the dipole, are those of its partly filled plane, and may be far from a real surface's. So may the line-up, where the crystals hardly bond.", "The joined cell has rearranged, moving an atom of F in ScF₃ by 2.0 Å, and another search could end elsewhere.", "Alone, the slab of ScF₃ has rearranged, moving an atom of F by 1.5 Å, much as in the joined cell. Its bare levels are that slab's, and the work is measured against it."]}, "run_times": ["structure search with the learned potential PET-MAD and D3 (240 atoms): 548 s on 16 vCPUs (AMD EPYC).", "r²SCAN+rVV10 potentials and edges of a bulk crystal in our DFT code, 2 runs (4 atoms): 4 to 6 s each on 16 vCPUs (AMD EPYC).", "HSE06 band edges of a bulk crystal in our DFT code, 2 runs (4 atoms): 5 to 6 s each on 16 vCPUs (AMD EPYC).", "r²SCAN+rVV10 relaxation of a slab in our DFT code, 3 runs (112 to 240 atoms): 120 to 2,297 s each on 16 vCPUs (Intel Xeon).", "r²SCAN+rVV10 single point of a slab in our DFT code, 3 runs (112 to 240 atoms): 152 to 688 s each on 16 vCPUs (Intel Xeon)."]}